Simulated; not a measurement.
{"material": "amorphous Si₈₆Sr₉Al₅ oxide", "family": "silicate, aluminate and oxynitride glasses", "design": {"Al": 5, "Mg": 0, "Sr": 9, "La": 0, "Y": 0, "Sc": 0, "Ta": 0, "Ti": 0, "nitrogen": 0}, "nominal_atomic_percent": {"Si": 29.81, "Sr": 3.12, "Al": 1.73, "O": 65.34}, "method": "One small cell of this glass, which a learned potential quenched from the melt. r²SCAN in the DFT code relaxed the atoms without spin, in a cell whose volume the potential had set, and HSE06 was run on the result. A gap lies between a cell's highest filled and lowest empty levels at Γ, so tail and defect states count. The formation energy is from the elements' crystals and O₂ and N₂ molecules, with no correction. The quench is many orders of magnitude faster than any real melt's, and the glass has no hydrogen or pores, so a deposited film may be denser or lighter. This composition may crystallise or unmix when it is really melted.", "check_against_measurements": "None of these values has been checked against measurements.", "atoms_in_the_cell": {"Al": 2, "O": 53, "Si": 24, "Sr": 2}, "shows_crystalline_order": false, "formation_energy_ev_per_atom": -2.924, "r2scan_gap_ev": 4.071, "hse06_gap_ev": 5.144, "relaxation": {"converged": true, "steps": 8, "energy_change_ev": -0.144, "largest_force_left_ev_per_angstrom": 0.054}, "structure_from_the_learned_potential": {"cubic_cell_side_angstrom": 10.659, "positions_angstrom": {"Al": [[10.127, 3.865, 9.378], [1.669, 9.533, 0.427]], "O": [[3.305, 0.57, 7.872], [10.49, 4.131, 7.38], [4.97, 9.35, 8.577], [9.34, 7.12, 3.169], [0.174, 6.11, 5.296], [1.956, 2.537, 6.723], [4.725, 6.892, 7.266], [8.331, 10.501, 9.901], [6.611, 2.848, 4.949], [10.075, 1.41, 7.102], [6.293, 4.832, 10.259], [7.002, 7.823, 7.941], [4.178, 0.799, 2.339], [2.773, 0.527, 4.644], [4.147, 2.736, 4.092], [7.916, 1.481, 1.105], [7.914, 6.441, 0.924], [3.534, 4.975, 10.188], [2.43, 8.468, 1.555], [5.172, 7.127, 9.878], [8.948, 5.098, 9.549], [8.244, 0.571, 5.331], [9.063, 9.397, 7.098], [8.29, 3.992, 1.132], [3.133, 2.825, 0.948], [0.019, 2.883, 5.027], [2.486, 2.724, 9.132], [6.666, 7.314, 3.007], [8.326, 8.848, 1.35], [6.7, 1.932, 9.457], [10.284, 4.686, 3.189], [4.3, 0.574, 10.344], [5.531, 0.54, 4.592], [0.599, 0.353, 3.075], [3.967, 7.307, 3.452], [9.114, 6.634, 7.184], [0.894, 4.04, 10.45], [0.257, 10.295, 5.52], [4.921, 5.866, 1.538], [1.911, 8.838, 4.148], [7.117, 3.759, 7.617], [10.599, 9.676, 0.335], [5.498, 5.123, 3.99], [6.44, 1.207, 7.019], [4.612, 2.853, 7.709], [8.794, 4.605, 5.375], [1.403, 6.578, 3.023], [2.504, 9.363, 9.575], [1.996, 0.56, 0.805], [9.137, 8.112, 9.44], [9.421, 2.291, 9.77], [8.7, 2.675, 3.278], [6.174, 3.086, 2.408]], "Si": [[9.54, 0.068, 6.245], [9.551, 3.679, 4.211], [8.604, 8.059, 7.916], [8.08, 7.45, 2.149], [3.455, 1.197, 0.941], [6.23, 2.517, 7.989], [6.745, 1.253, 5.45], [5.256, 6.458, 2.982], [7.688, 2.796, 1.991], [4.944, 5.7, 10.587], [2.458, 7.836, 3.016], [9.108, 9.256, 10.613], [5.379, 7.797, 8.381], [9.839, 5.427, 6.39], [5.558, 3.475, 3.858], [3.745, 10.254, 9.116], [7.847, 5.116, 0.038], [8.076, 1.417, 10.106], [3.145, 2.158, 7.796], [10.635, 6.219, 3.642], [2.503, 3.727, 10.378], [1.353, 10.371, 4.288], [4.106, 1.083, 3.939], [0.356, 2.634, 6.583]], "Sr": [[0.03, 1.741, 1.406], [6.462, 5.554, 6.415]]}}, "structure_relaxed_by_dft": {"cubic_cell_side_angstrom": 10.659, "positions_angstrom": {"Al": [[10.146, 3.891, 9.417], [1.698, 9.459, 0.409]], "O": [[3.264, 0.538, 7.87], [10.473, 4.133, 7.385], [5.005, 9.389, 8.551], [9.338, 7.15, 3.185], [0.145, 6.122, 5.316], [1.93, 2.513, 6.73], [4.675, 6.925, 7.272], [8.38, 10.518, 9.894], [6.625, 2.833, 4.937], [10.043, 1.423, 7.09], [6.308, 4.89, 10.216], [6.98, 7.808, 7.941], [4.155, 0.776, 2.342], [2.809, 0.514, 4.68], [4.168, 2.717, 4.085], [7.949, 1.472, 1.104], [7.929, 6.44, 0.943], [3.563, 4.95, 10.168], [2.449, 8.413, 1.562], [5.129, 7.167, 9.877], [8.96, 5.116, 9.555], [8.267, 0.56, 5.3], [9.022, 9.404, 7.1], [8.292, 3.979, 1.087], [3.095, 2.796, 0.951], [0.009, 2.901, 5.023], [2.469, 2.708, 9.137], [6.666, 7.299, 3.023], [8.324, 8.851, 1.354], [6.741, 1.972, 9.432], [10.246, 4.717, 3.185], [4.283, 0.603, 10.318], [5.554, 0.526, 4.583], [0.617, 0.407, 3.161], [3.966, 7.274, 3.468], [9.096, 6.64, 7.192], [0.919, 4.069, 10.46], [0.283, 10.273, 5.57], [4.936, 5.867, 1.514], [1.919, 8.842, 4.149], [7.022, 3.841, 7.595], [10.618, 9.609, 0.354], [5.499, 5.105, 3.971], [6.502, 1.229, 7.015], [4.599, 2.811, 7.702], [8.776, 4.617, 5.386], [1.393, 6.576, 3.058], [2.554, 9.302, 9.572], [2.009, 0.488, 0.809], [9.119, 8.116, 9.446], [9.447, 2.308, 9.768], [8.692, 2.695, 3.276], [6.182, 3.081, 2.392]], "Si": [[9.547, 0.052, 6.244], [9.53, 3.705, 4.216], [8.57, 8.066, 7.931], [8.077, 7.461, 2.161], [3.445, 1.171, 0.933], [6.232, 2.545, 7.961], [6.763, 1.236, 5.438], [5.253, 6.448, 2.963], [7.702, 2.802, 1.973], [4.945, 5.727, 10.56], [2.464, 7.822, 3.029], [9.12, 9.256, 10.621], [5.339, 7.819, 8.373], [9.81, 5.437, 6.402], [5.575, 3.46, 3.85], [3.752, 10.239, 9.105], [7.844, 5.133, 0.029], [8.099, 1.434, 10.097], [3.132, 2.129, 7.805], [10.622, 6.236, 3.665], [2.519, 3.721, 10.378], [1.38, 10.371, 4.332], [4.122, 1.064, 3.941], [0.337, 2.639, 6.58]], "Sr": [[0.071, 1.664, 1.412], [6.382, 5.657, 6.383]]}}, "run_times": ["a learned potential's quench at 7 K/ps in LAMMPS, 4 melts to a run, 4 runs (401 atoms): 2,764 to 3,599 s each on 4 vCPUs (AMD EPYC).", "a learned potential's quench of 6 small cells in LAMMPS (81 atoms): 262 s on 4 vCPUs (AMD EPYC).", "r²SCAN relaxation, 6 runs (80 to 81 atoms): 31 to 93 s each on 16 vCPUs (Intel Xeon).", "r²SCAN single point, 6 runs (80 to 81 atoms): 8 to 18 s each on 16 vCPUs (Intel Xeon).", "HSE06 single point, 6 runs (80 to 81 atoms): 20 to 38 s each on 16 vCPUs (Intel Xeon)."]}